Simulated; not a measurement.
{"formula": "Ba2EuB6O12", "space_group": "R-3", "property": "Bader charges", "method": {"name": "r²SCAN, with Bader's analysis of the density", "program": "our DFT code", "known_error": "In our tests on over 100 crystals, our DFT code's and VASP's mean charges of an element differed by 0.01 e in the median, and by about 0.3 e at most, in perchlorates, where our DFT code's match a calculation with all the electrons."}, "notes": ["Sites are numbered by element in the order of the structure's list, and are given only where an element's atoms differ by 0.05 e or more.", "A Bader charge is not an oxidation state: in a salt it's usually smaller, and in an alloy it also counts how the atoms share the space.", "Our own script averages the atoms' charges, and gives any maximum of the density on a bond between two like atoms of a non-metal or metalloid to those atoms.", "The remaining notes are on the crystal's structure and ground state.", "r²SCAN can make the volume of a compound of divalent Eu 5% too small.", "r²SCAN puts europium's filled 4f states too high, so the real gap may be much wider than r²SCAN's.", "r²SCAN can choose the wrong magnetic order, or give one to a crystal that really has none."], "caution": "The crystal's structure or ground state is in some doubt; see the notes after the results.", "values": {"mean_charges_e": {"Ba": 1.68, "Eu": 1.67, "B": 2.41, "O": -1.62}, "charges_of_unlike_sites_e": {"O1": -1.59, "O2": -1.66}, "mean_basin_volumes_Å3": {"Ba": 25.3, "Eu": 18.7, "B": 1.7, "O": 16.5}}, "structure": {"cell": {"a": 7.213, "c": 18.465}, "sites": [["Ba", "6c", 0, 0, 0.2046], ["Eu", "3a", 0, 0, 0], ["B", "18f", 0.0407, 0.2147, 0.5806], ["O", "18f", -0.0048, 0.7404, 0.0907], ["O", "18f", 0.0391, 0.2079, 0.4173]], "relaxed_in": "r²SCAN", "starting_structure": "a guess, made by putting other elements into another crystal's structure, and relaxing or resizing it with learned potentials"}, "ground_state": {"method": "r²SCAN", "program": "our DFT code", "energy_above_hull_meV_per_atom": 4, "magnetic_order": "ferromagnetic", "kind_of_order_is_decided_in_this_method": false}, "notes_on_the_results": {"notes": ["The remaining notes are on the crystal's structure and ground state.", "The magnetic order is undecided, since the lowest states are too close to rank with confidence. The spins lie 7.2 Å or more apart and hardly couple, so they would be paramagnetic at all but the lowest temperatures."]}, "run_times": {"this_property": ["Our DFT code, r²SCAN single point with Bader charges (21 atoms, 150 k-points, spin-polarised): 31 s on 16 vCPUs (Intel Xeon)."]}}